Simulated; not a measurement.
{"series": "Ordered monolayers: R = 12,12,12-trifluorododecyl; bare W(110); 4.72 molecules per nm²", "what_changes": "the head", "about": "These values are gathered from the members' own records, and the series may have further members that aren't given here. A pair of members is compared in the methods that have both. The methods disagree on it if two put it in opposite orders, each by more than any stated margin, and it's otherwise too close to tell if one is within that margin. Signs are counted likewise. A percentage is null where the mean size is within the margin. Agreement between methods doesn't show that they're right.", "quantities": [{"quantity": "the energy of the equation, per molecule, in eV", "methods_and_checks": ["Plane-wave PAW DFT in VASP 6.6.1, at 0 K with no vibrations. rev-vdW-DF2 relaxed the structures, and r²SCAN+rVV10, optB88-vdW and BEEF-vdW are single points on those. These calculations missed our marks against measured monolayers, as their changes of work function are off by 69 to 87%, mostly too negative, and their energies are unchecked. A second, harder search of 55 random layers found a packing over 0.1 eV lower for 3 of them, by up to 0.3 eV (16%). It moved their changes of work function, which depend strongly on the packing, by about 0.14 eV (12%) on average, and by up to 1.6 eV."], "members": [{"member": "R–COOH → RCOO* + ½ H₂", "note": "A carboxylate has bent over, and binds through its carbon too, with two single C–O bonds. Its dipole is unlike the upright form's.", "rev-vdW-DF2": -3.18, "r²SCAN+rVV10": -3.38, "optB88-vdW": -3.63}, {"member": "R–PO(OH)₂ → RPO₃H* + ½ H₂", "rev-vdW-DF2": -3.81, "r²SCAN+rVV10": -4.1, "optB88-vdW": -4.34, "BEEF-vdW": -3.08}, {"member": "R–SH → RS* + ½ H₂", "rev-vdW-DF2": -3.36, "r²SCAN+rVV10": -3.61, "optB88-vdW": -3.71, "BEEF-vdW": -2.85}]}, {"quantity": "the change of work function, in eV", "methods_and_checks": ["Plane-wave PAW DFT in VASP 6.6.1, at 0 K with no vibrations. rev-vdW-DF2 relaxed the structures, and r²SCAN+rVV10, optB88-vdW and BEEF-vdW are single points on those. These calculations missed our marks against measured monolayers, as their changes of work function are off by 69 to 87%, mostly too negative, and their energies are unchecked. A second, harder search of 55 random layers found a packing over 0.1 eV lower for 3 of them, by up to 0.3 eV (16%). It moved their changes of work function, which depend strongly on the packing, by about 0.14 eV (12%) on average, and by up to 1.6 eV."], "members": [{"member": "R–COOH → RCOO* + ½ H₂", "note": "A carboxylate has bent over, and binds through its carbon too, with two single C–O bonds. Its dipole is unlike the upright form's.", "rev-vdW-DF2": 0.26, "r²SCAN+rVV10": 0.15, "optB88-vdW": 0.35}, {"member": "R–PO(OH)₂ → RPO₃H* + ½ H₂", "rev-vdW-DF2": -1.66, "r²SCAN+rVV10": -1.75, "optB88-vdW": -1.62, "BEEF-vdW": -1.52}, {"member": "R–SH → RS* + ½ H₂", "rev-vdW-DF2": -0.8, "r²SCAN+rVV10": -0.91, "optB88-vdW": -0.75, "BEEF-vdW": -0.67}]}]}